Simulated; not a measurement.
{"formula": "Rb2YP2S7", "space_group": "C2", "property": "Bader charges", "method": {"name": "r²SCAN+rVV10, with Bader's analysis of the density", "program": "our DFT code", "known_error": "In our tests on over 100 crystals, our DFT code's and VASP's mean charges of an element differed by 0.01 e in the median, and by about 0.3 e at most, in perchlorates, where our DFT code's match a calculation with all the electrons."}, "notes": ["Sites are numbered by element in the order of the structure's list, and are given only where an element's atoms differ by 0.05 e or more.", "A Bader charge is not an oxidation state: in a salt it's usually smaller, and in an alloy it also counts how the atoms share the space.", "Our own script averages the atoms' charges, and gives any maximum of the density on a bond between two like atoms of a non-metal or metalloid to those atoms.", "The remaining notes are on the crystal's structure and ground state.", "The gap in r²SCAN+rVV10 is typically 20 to 30% too narrow, by our tests."], "values": {"mean_charges_e": {"Rb": 0.84, "Y": 2.05, "P": 1.52, "S": -0.97}, "charges_of_unlike_sites_e": {"P1": 1.4, "P2": 1.64, "S1": -1.0, "S2": -0.96, "S3": -0.96, "S4": -0.95, "S5": -0.94, "S6": -0.99, "S7": -0.99}, "mean_basin_volumes_Å3": {"Rb": 28.1, "Y": 14.9, "P": 10.1, "S": 30.7}}, "structure": {"cell": {"a": 20.6, "b": 6.769, "c": 9.292, "beta": 108.96}, "sites": [["Rb", "4c", 0.0191, 0, 0.2596], ["Rb", "4c", 0.1962, 0.4952, 0.3401], ["Y", "4c", 0.1554, 0.5226, 0.8402], ["P", "4c", 0.0492, 0.5007, 0.4758], ["P", "4c", 0.1659, 0.9844, 0.052], ["S", "4c", 0.0219, 0.4956, 0.25], ["S", "4c", 0.0998, 0.7488, 0.5791], ["S", "4c", 0.1025, 0.2635, 0.5889], ["S", "4c", 0.1013, 0.7509, 0.0259], ["S", "4c", 0.1082, 0.2343, 0.0035], ["S", "4c", 0.224, 0.9278, 0.914], ["S", "4c", 0.2334, 0.996, 0.2699]], "relaxed_in": "r²SCAN+rVV10", "starting_structure": "a guess, made by putting other elements into another crystal's structure, and relaxing or resizing it with learned potentials"}, "ground_state": {"method": "r²SCAN+rVV10", "program": "our DFT code", "energy_above_hull_meV_per_atom": 0, "magnetic_order": "none"}, "run_times": {"this_property": ["Our DFT code, r²SCAN+rVV10 single point with Bader charges (24 atoms, 64 k-points): 42 s on 16 vCPUs (Intel Xeon)."]}}